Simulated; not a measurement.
{"formula": "RbGeSbS4", "space_group": "P2_1/c", "property": "orbital make-up of the electronic states", "method": {"name": "r²SCAN+rVV10, with Löwdin's projections of the states", "program": "our DFT code", "known_error": "In our tests on 61 crystals, our DFT code and VASP agreed within 0.05 eV on a centre and 1 point on a share nine times in ten, but another choice of orbitals often changes a share by 10 to 60% of itself, and typically moves a centre by 0.1 eV, or by 0.3 for an early metal's d and 0.7 for a metal's p."}, "notes": ["Our DFT code projects the states on free atoms' orbitals, made orthogonal by Löwdin's method, and our own script averages over energy, so counts and shares are approximate.", "A shell's centre is the mean energy of the middle 80% of its filled states, over all its element's atoms, and its marks are the means around their 10% and 90% points. Its count includes its share of the bonds, so a formally empty shell has one too.", "Energies are from the valence-band top, and states are counted down to −17 eV. A shell may have gaps between its marks, so its centre is a mean and needn't be a level. Weight in a distant band can pull a mark far out, and the centre too.", "The shares of the highest filled and the lowest empty state are means over any states that are degenerate with them. Those within 0.3 eV can differ, since a flatter band nearby can outweigh that state.", "The rest of the states lies in shells that aren't named, such as most elements' outer s, or in no orbital, as between the atoms. Most metals' empty p shells aren't projected on, so their neighbours' counts and shares take in part of that weight.", "These states are calculated without spin–orbit coupling, which would split Rb 4p and Sb 5p.", "The remaining notes are on the crystal's structure and ground state.", "The gap in r²SCAN+rVV10 is typically 20 to 30% too narrow, by our tests."], "values": {"filled_shells": {"Rb 4p": {"electrons_per_atom": 6.0, "centre_eV": -10.19, "lower_mark_eV": -10.3, "upper_mark_eV": -10.1}, "Ge 4s": {"electrons_per_atom": 1.2, "centre_eV": -10.02, "lower_mark_eV": -14.3, "upper_mark_eV": -6.5}, "Ge 4p": {"electrons_per_atom": 2.2, "centre_eV": null, "lower_mark_eV": null, "upper_mark_eV": -2.4}, "Sb 5s": {"electrons_per_atom": 1.9, "centre_eV": -7.75, "lower_mark_eV": -12.9, "upper_mark_eV": -0.9}, "Sb 5p": {"electrons_per_atom": 2.3, "centre_eV": null, "lower_mark_eV": null, "upper_mark_eV": -1.4}, "S 3p": {"electrons_per_atom": 4.7, "centre_eV": -2.14, "lower_mark_eV": -5.4, "upper_mark_eV": -0.5}}, "shares_within_0.3_eV_of_the_valence_band_top_percent": {"S 3p": 80, "Sb 5s": 10, "Sb 5p": 6, "Ge 4p": 1, "the rest": 3}, "shares_within_0.3_eV_of_the_conduction_band_bottom_percent": {"Sb 5p": 47, "S 3p": 31, "Ge 4s": 8, "Ge 4p": 3, "the rest": 11}, "shares_of_the_highest_filled_state_percent": {"S 3p": 76, "Sb 5s": 10, "Sb 5p": 10, "Ge 4p": 1, "the rest": 3}, "shares_of_the_lowest_empty_state_percent": {"Sb 5p": 45, "S 3p": 26, "Ge 4s": 9, "Ge 4p": 5, "the rest": 15}}, "structure": {"cell": {"a": 6.421, "b": 6.984, "c": 18.498, "beta": 112.22}, "sites": [["Rb", "4e", 0.1594, 0.2263, 0.4596], ["Ge", "4e", 0.3248, 0.7052, 0.8492], ["Sb", "4e", 0.2592, 0.1727, 0.2177], ["S", "4e", 0.0932, 0.7272, 0.4098], ["S", "4e", 0.1051, 0.654, 0.7231], ["S", "4e", 0.4651, 0.0338, 0.1384], ["S", "4e", 0.4719, 0.5499, 0.1177]], "relaxed_in": "r²SCAN+rVV10", "starting_structure": "a guess, made by putting other elements into another crystal's structure, and relaxing or resizing it with learned potentials"}, "ground_state": {"method": "r²SCAN+rVV10", "program": "our DFT code", "energy_above_hull_meV_per_atom": 0, "magnetic_order": "none"}, "notes_on_the_results": {"notes": ["Part of Ge 4p lies far down, among the s bands, which pull its lower mark down to −12.7 eV, and can pull its centre too, which comes out at −6.39 eV, so neither is given as a value.", "Part of Sb 5p lies far down, among the s bands, which pull its lower mark down to −11.5 eV, and can pull its centre too, which comes out at −3.95 eV, so neither is given as a value.", "The highest energy at which Rb 4p holds most of the states is −10.10 eV, and the next band begins 1.20 eV above that."]}, "run_times": {"this_property": ["Our DFT code, r²SCAN+rVV10 single point with density of states (28 atoms, 48 k-points, 288-point k-mesh for the density of states): 2.4 min on 16 vCPUs (Intel Xeon)."]}}